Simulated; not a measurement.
{"formula": "Ta5S8", "space_group": "P6_3/mmc", "property": "Bader charges", "method": {"name": "r²SCAN, with Bader's analysis of the density", "program": "our DFT code", "known_error": "In our tests on over 100 crystals, our DFT code's and VASP's mean charges of an element differed by 0.01 e in the median, and by about 0.3 e at most, in perchlorates, where our DFT code's match a calculation with all the electrons."}, "notes": ["Sites are numbered by element in the order of the structure's list, and are given only where an element's atoms differ by 0.05 e or more.", "A Bader charge is not an oxidation state: in a salt it's usually smaller, and in an alloy it also counts how the atoms share the space.", "Our own script averages the atoms' charges, and gives any maximum of the density on a bond between two like atoms of a non-metal or metalloid to those atoms.", "Electrons between the atoms, as in an electride, count as an atom's unless the density has a maximum there.", "The values leave out spin–orbit coupling.", "The remaining notes are on the crystal's structure and ground state.", "The magnetic orders were compared without spin–orbit coupling, which is strong on Ta, and can change which is lowest.", "r²SCAN can give a metal moments that are too large, or that the real one lacks, and can choose the wrong order."], "caution": "The crystal's structure or ground state is in some doubt; see the notes after the results.", "values": {"mean_charges_e": {"Ta": 1.67, "S": -1.04}, "charges_of_unlike_sites_e": {"Ta1": 1.83, "Ta2": 1.61, "Ta3": 1.63, "S1": -0.95, "S2": -1.07}, "mean_basin_volumes_Å3": {"Ta": 13.3, "S": 21.6}}, "structure": {"cell": {"a": 6.633, "c": 12.581}, "sites": [["Ta", "2a", 0, 0, 0], ["Ta", "2b", 0, 0, 0.25], ["Ta", "6h", 0.4948, 0.9896, 0.25], ["S", "4f", "1/3", "2/3", 0.1233], ["S", "12k", 0.1671, 0.3342, 0.6247]], "relaxed_in": "r²SCAN", "starting_structure": "a guess, made by putting other elements into another crystal's structure, and relaxing or resizing it with learned potentials"}, "ground_state": {"method": "r²SCAN", "program": "our DFT code", "energy_above_hull_meV_per_atom": 0, "magnetic_order": "ferromagnetic"}, "notes_on_the_results": {"notes": ["The remaining notes are on the crystal's structure and ground state.", "Only estimates put some other structures of this formula higher, so one may still be lower. They rest partly on a stored DFT result in our DFT code's r²SCAN+rVV10, shifted by a fit to the scale of our DFT code's r²SCAN, and partly on a structure that a learned potential relaxed, and DFT didn't."]}, "run_times": {"this_property": ["Our DFT code, r²SCAN single point with Bader charges (26 atoms, 256 k-points, spin-polarised): 54 s on 16 vCPUs (AMD EPYC)."]}}